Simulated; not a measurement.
{"material": "P2₁/c LaTaO₄(100) on F-43m ZnS(110)", "family": "junctions of semiconductors and insulators", "design": {"substrate": "ZnS", "film": "LaTaO4", "fit": 1}, "method": "One abrupt interface between two stoichiometric slabs in vacuum, at 0 K, with the film strained to the substrate. Indices are on the axes of each space group's standard setting. Each crystal was relaxed beforehand in r²SCAN+rVV10 in VASP. The learned potential PET-MAD ranked its faces and endings, and with D3 chose the arrangement, and but for magnetic metals and some other magnets set the film's thinning and inner displacements and each slab's far face, which DFT holds as they are. r²SCAN+rVV10 in our DFT code (PAW, 480 eV, dipole correction) relaxed up to 6 Å on each side of the interface, and the same atoms of each slab alone, for up to three pairs of endings. The values are those of the pair with the highest work of separation less the cost of its two cuts, which is the potential's less what the bare slabs gain in DFT. Band edges are those of the unstrained bulk crystals in HSE06, plus any spin–orbit shift from r²SCAN in VASP, lined up by the atoms' potentials in each slab's middle, and followed to the interface along any field there.", "check_against_measurements": {"summary": "The valence offsets were compared with published measurements on 103 pairs, whatever face was measured, and the conduction offsets on 40, many of them derived from measured gaps. They were 0.91 and 0.93 eV off (root mean square). Half of the valence offsets were within 0.38 eV, but 19 missed by over 1 eV, and the worst by 3.9 eV. Sorted afterwards, those with a face that is said to be made neutral by a partly filled plane, or with a warning of a field, did no better than predicting no change, and those with a gap of over 6 eV were about 1.2 eV off. The work and the dipole are unchecked. About a fifth of the library was added after this comparison: most of its magnets, ordered alloys and semimetals, every crystal of over 24 atoms, and those with Pr, Nd or a noble gas.", "properties": {"valence offset": {"bar": "missed, with a mean error in a change of 0.92 eV, against a bar of 0.35 and 1.76 for predicting no change", "least_change_taken_as_resolved": "0.95 eV"}, "conduction offset": {"bar": "missed, with a mean error in a change of 0.70 eV, against a bar of 0.35 and 1.42 for predicting no change", "least_change_taken_as_resolved": "0.95 eV"}}}, "known_limit": "Our DFT code often warns that a k-mesh, which is shifted off Γ, lacks the crystal's symmetry. For 107 bulk crystals with that warning, the HSE06 gaps were within 0.1 eV of VASP's. Its effect on the slabs is untested.", "warnings": ["Nothing tests how far the two crystals would react in time, or whether this interface could be grown. Other faces, endings or oxygen contents can give very different values."], "substrate": {"formula": "ZnS", "space_group": "F-43m", "lattice_lengths_A": [5.37, 5.37, 5.37], "face": "(110)", "cells_in_the_ending": 1, "outer_planes_before_relaxing": "ZnS, ZnS at 1.9 Å", "on_the_relaxed_bare_face": "each element's outermost atom lies at a depth of 0.0 Å for S and 0.6 Å for Zn", "hse06_gap_eV": 3.4, "r2scan_rvv10_gap_without_spin_orbit_coupling_eV": 2.7, "spin_orbit_coupling_included": true, "bare_ionisation_energy_eV": 6.79, "bare_electron_affinity_eV": 3.39}, "film": {"formula": "LaTaO4", "space_group": "P2_1/c", "lattice_lengths_A": [7.617, 5.561, 7.799], "face": "(100)", "cells_in_the_ending": 1, "outer_planes_before_relaxing": "La₂O₂, O₂ at 0.3 Å, Ta₂O₂ at 1.6 Å, O₂ at 2.5 Å", "on_the_relaxed_bare_face": "each element's outermost atom lies at a depth of 0.0 Å for O, 0.4 Å for La and 1.6 Å for Ta", "note": "The lattice lengths are the unstrained crystal's, and the bare levels the strained film's.", "hse06_gap_eV": 5.0, "r2scan_rvv10_gap_without_spin_orbit_coupling_eV": 3.98, "spin_orbit_coupling_included": true, "bare_ionisation_energy_eV": 5.98, "bare_electron_affinity_eV": 0.98}, "fit": "1 cell of LaTaO₄(100) on 2 of ZnS(110), with [010] along [001], in 40.8 Å² and 112 atoms; the film is strained by −2.6% and −3.4% in the plane and +3.1% along its normal", "values": {"valence_offset_eV": -1.55, "conduction_offset_eV": 0.04, "work_of_separation_J_per_m2": 1.05, "shortest_distance_across_A": 1.99, "interface_dipole_eV": -2.36, "alignment": "between types I and II, as the two conduction edges are nearly level"}, "standard_errors": {}, "definitions": {"valence_offset_eV": "The film's valence edge less the substrate's.", "conduction_offset_eV": "The film's conduction edge less the substrate's.", "work_of_separation_J_per_m2": "The energy to part the interface into two relaxed slabs, with the film still strained.", "shortest_distance_across_A": "The shortest distance between an atom of the substrate and one of the film.", "interface_dipole_eV": "How far joining raises the film's levels against the substrate's, from where a common vacuum level puts them."}, "search": ["the learned potential PET-MAD, with D3's dispersion, relaxed 32 placings, and has a work of separation of 1.04 J/m² for this one", "ZnS ends, before relaxing and in one cell of its face, in ZnS, ZnS at 1.9 Å", "LaTaO₄ ends, before relaxing and in one cell of its face, in La₂O₂, O₂ at 0.3 Å, Ta₂O₂ at 1.6 Å, O₂ at 2.5 Å"], "other_endings": [], "bonding": "shortest distance across 1.99 Å (O–Zn, the film's atom first); contacts within 1.17 times their covalent radii and 0.7 Å of both atoms' shortest: O–Zn 4.9 per nm² at 1.99 Å, La–S 4.9 per nm² at 2.89–3.07 Å", "structure": {"cell_A": [[0.0, 5.37, 0.0], [-7.595, 0.0, 0.0], [0.0, 0.0, 53.76]], "symbols": "Zn S Zn S Zn S Zn S Zn S Zn S Zn S Zn S Zn S Zn S Zn S Zn S Zn S Zn S Zn S Zn S Zn S Zn S Zn S Zn S O O La La O O Ta Ta O O O O O O O O Ta Ta O O La La O O O O La La O O Ta Ta O O O O O O O O Ta Ta O O La La O O O O La La O O Ta Ta O O O O O O O O Ta Ta O O La La O O", "substrate_atoms": 40, "positions_from_the_learned_potential_A": [[-1.9, 3.07, 7.26], [-0.0, 4.12, 6.7], [-3.8, 5.37, 8.64], [-1.9, 1.34, 8.74], [-1.9, 2.7, 10.65], [-3.8, 4.05, 10.6], [-0.0, 5.37, 12.52], [-1.9, 1.34, 12.52], [-1.9, 2.69, 14.42], [-0.0, 4.03, 14.42], [-3.8, 0.0, 16.31], [-1.9, 1.34, 16.31], [-1.9, 2.69, 18.21], [-3.8, 4.03, 18.21], [-3.81, 5.35, 20.13], [-1.9, 1.31, 20.1], [-1.91, 2.71, 21.93], [-3.81, 4.03, 22.07], [-3.64, 0.16, 23.89], [-1.9, 1.6, 23.92], [-5.7, 3.07, 7.26], [-3.8, 4.12, 6.7], [-7.59, 5.37, 8.64], [-5.7, 1.34, 8.74], [-5.7, 2.7, 10.65], [-7.59, 4.05, 10.6], [-3.8, 5.37, 12.52], [-5.7, 1.34, 12.52], [-5.7, 2.69, 14.42], [-3.8, 4.03, 14.42], [0.0, 0.0, 16.31], [-5.7, 1.34, 16.31], [-5.7, 2.69, 18.21], [0.0, 4.03, 18.21], [-7.59, 5.35, 20.14], [-5.7, 1.32, 20.07], [-5.71, 2.65, 21.94], [-0.01, 4.03, 22.07], [-0.2, 0.14, 23.92], [-5.72, 1.15, 23.7], [-4.79, 1.73, 47.06], [-0.99, 4.27, 47.06], [-3.09, 0.18, 46.69], [-6.88, 0.45, 46.69], [-5.11, 4.35, 46.66], [-1.32, 1.65, 46.66], [-4.86, 2.88, 45.47], [-1.06, 3.12, 45.47], [-6.76, 2.45, 45.4], [-2.96, 3.55, 45.39], [-0.34, 4.84, 44.62], [-4.14, 1.16, 44.63], [-5.1, 3.85, 43.74], [-1.3, 2.15, 43.74], [-6.33, 0.86, 42.95], [-2.53, 5.14, 42.96], [-0.67, 0.43, 42.94], [-4.47, 0.2, 42.94], [-0.41, 4.42, 41.62], [-4.18, 1.59, 41.62], [-2.45, 3.13, 41.5], [-6.25, 2.87, 41.5], [-0.72, 1.57, 41.28], [-4.53, 4.43, 41.29], [-6.12, 1.75, 39.41], [-2.32, 4.25, 39.41], [-4.4, 0.18, 39.2], [-0.59, 0.44, 39.2], [-6.43, 4.27, 39.08], [-2.66, 1.72, 39.07], [-6.21, 2.91, 37.75], [-2.4, 3.09, 37.75], [-0.53, 2.47, 37.75], [-4.32, 3.51, 37.74], [-1.81, 4.82, 36.93], [-5.62, 1.18, 36.93], [-6.51, 3.86, 36.07], [-2.69, 2.14, 36.06], [-0.19, 0.84, 35.25], [-3.99, 5.16, 35.27], [-2.11, 0.41, 35.26], [-5.91, 0.22, 35.25], [-1.88, 4.42, 33.92], [-5.65, 1.59, 33.92], [-3.92, 3.13, 33.81], [-0.12, 2.87, 33.8], [-2.19, 1.57, 33.59], [-6.0, 4.43, 33.59], [-7.59, 1.75, 31.71], [-3.79, 4.25, 31.71], [-5.86, 0.18, 31.5], [-2.06, 0.44, 31.51], [-0.31, 4.27, 31.39], [-4.13, 1.72, 31.37], [-0.12, 2.94, 30.02], [-3.95, 3.01, 30.0], [-2.01, 2.49, 30.08], [-5.81, 3.57, 29.98], [-3.39, 4.15, 28.5], [-7.23, 1.18, 29.21], [-0.47, 3.99, 28.44], [-4.32, 1.45, 28.92], [-1.91, 0.75, 27.41], [-5.71, 5.06, 27.29], [-3.88, 0.41, 27.38], [-7.53, 0.38, 27.46], [-3.62, 4.65, 25.68], [-7.28, 1.97, 26.53], [-5.71, 3.41, 25.49], [-1.91, 3.1, 26.58], [-4.06, 1.98, 26.34], [-0.22, 4.64, 25.72]], "relaxed_positions_A": [[-1.9, 3.07, 7.26], [-0.0, 4.12, 6.7], [-3.8, 5.37, 8.64], [-1.9, 1.34, 8.74], [-1.9, 2.7, 10.65], [-3.8, 4.05, 10.6], [0.0, 5.37, 12.52], [-1.9, 1.34, 12.52], [-1.9, 2.69, 14.42], [0.0, 4.03, 14.42], [-3.8, 0.0, 16.31], [-1.9, 1.34, 16.31], [-1.9, 2.69, 18.21], [-3.8, 4.03, 18.21], [-3.81, 5.35, 20.14], [-1.9, 1.32, 20.1], [-1.9, 2.71, 21.94], [-3.81, 4.03, 22.07], [-3.64, 0.17, 23.92], [-1.9, 1.6, 23.93], [-5.7, 3.07, 7.26], [-3.8, 4.12, 6.7], [-7.59, 5.37, 8.64], [-5.7, 1.34, 8.74], [-5.7, 2.7, 10.65], [-7.59, 4.05, 10.6], [-3.8, 5.37, 12.52], [-5.7, 1.34, 12.52], [-5.7, 2.69, 14.42], [-3.8, 4.03, 14.42], [0.0, 0.0, 16.31], [-5.7, 1.34, 16.31], [-5.7, 2.69, 18.21], [0.0, 4.03, 18.21], [-7.59, 5.35, 20.14], [-5.7, 1.33, 20.07], [-5.71, 2.65, 21.94], [-0.01, 4.04, 22.07], [-0.19, 0.14, 23.94], [-5.72, 1.16, 23.71], [-4.78, 1.73, 47.09], [-0.98, 4.26, 47.08], [-3.07, 0.18, 46.71], [-6.87, 0.44, 46.72], [-5.1, 4.34, 46.68], [-1.31, 1.65, 46.68], [-4.85, 2.88, 45.5], [-1.05, 3.12, 45.5], [-6.75, 2.45, 45.42], [-2.95, 3.54, 45.42], [-0.33, 4.84, 44.65], [-4.13, 1.16, 44.65], [-5.09, 3.85, 43.76], [-1.29, 2.15, 43.76], [-6.32, 0.85, 42.97], [-2.52, 5.14, 42.98], [-0.66, 0.43, 42.97], [-4.45, 0.2, 42.96], [-0.4, 4.42, 41.64], [-4.17, 1.58, 41.64], [-2.44, 3.13, 41.53], [-6.24, 2.86, 41.52], [-0.71, 1.56, 41.31], [-4.52, 4.43, 41.31], [-6.11, 1.75, 39.43], [-2.31, 4.24, 39.43], [-4.38, 0.18, 39.22], [-0.58, 0.44, 39.23], [-6.42, 4.26, 39.11], [-2.65, 1.72, 39.09], [-6.2, 2.9, 37.77], [-2.39, 3.09, 37.77], [-0.52, 2.47, 37.77], [-4.31, 3.51, 37.76], [-1.79, 4.82, 36.96], [-5.61, 1.17, 36.96], [-6.5, 3.86, 36.09], [-2.68, 2.14, 36.08], [-0.18, 0.84, 35.28], [-3.98, 5.16, 35.29], [-2.1, 0.4, 35.28], [-5.9, 0.22, 35.27], [-1.87, 4.42, 33.95], [-5.64, 1.58, 33.95], [-3.91, 3.13, 33.83], [-0.11, 2.86, 33.83], [-2.18, 1.56, 33.61], [-5.99, 4.43, 33.62], [-7.58, 1.75, 31.74], [-3.78, 4.24, 31.74], [-5.85, 0.18, 31.52], [-2.05, 0.44, 31.53], [-0.3, 4.26, 31.41], [-4.12, 1.72, 31.4], [-0.1, 2.93, 30.05], [-3.93, 3.01, 30.03], [-2.0, 2.49, 30.08], [-5.8, 3.56, 29.99], [-3.38, 4.14, 28.51], [-7.22, 1.17, 29.23], [-0.46, 3.97, 28.45], [-4.31, 1.45, 28.94], [-1.91, 0.75, 27.46], [-5.71, 5.06, 27.31], [-3.89, 0.41, 27.41], [-7.54, 0.37, 27.49], [-3.62, 4.66, 25.7], [-7.29, 1.96, 26.55], [-5.71, 3.39, 25.53], [-1.92, 3.1, 26.6], [-4.06, 1.97, 26.35], [-0.22, 4.65, 25.73]], "largest_force_eV_per_A": 0.057}, "notes_on_the_results": {"warnings": ["In the slab of LaTaO₄, the elements' potentials have shifted from the bulk's by amounts that differ by 0.52 eV, and their mean places its edges."]}, "run_times": ["structure search with the learned potential PET-MAD and D3 (112 atoms): 201 s on 16 vCPUs (AMD EPYC).", "r²SCAN+rVV10 potentials and edges of a bulk crystal in our DFT code, 2 runs (2 to 24 atoms): 4 to 8 s each on 16 vCPUs (AMD EPYC).", "HSE06 band edges of a bulk crystal in our DFT code (2 atoms): 9 s on 16 vCPUs (Intel Xeon).", "HSE06 band edges of a bulk crystal in our DFT code (24 atoms): 14 s on 60 vCPUs (AMD EPYC).", "r²SCAN+rVV10 relaxation of a slab in our DFT code, 3 runs (40 to 112 atoms): 33 to 687 s each on 16 vCPUs (Intel Xeon).", "r²SCAN+rVV10 single point of a slab in our DFT code, 3 runs (40 to 112 atoms): 47 to 217 s each on 16 vCPUs (Intel Xeon)."]}